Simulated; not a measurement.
{"title": "Electromigration barriers: the Al antisite with a vacancy in CuAl", "crystal": {"formula": "CuAl", "structure": "space group C2/m", "space group": "C2/m (12)", "r²SCAN conventional cell's edges in Å, and its angles": [11.975, 4.066, 6.854, 90.0, 124.883, 90.0]}, "method": "Plane-wave PAW DFT in our DFT code, in a periodic cell of 100 sites, at the perfect crystal's lattice at 0 K, with no spin–orbit coupling or zero-point energy. The learned potential PET-MAD proposed the starting structures, and gives none of the values. Structures and vibrations are r²SCAN's, without spin, with 0.25 eV of Gaussian smearing and k-points about 0.26 Å⁻¹ apart. Energies are single points on an interpolated mesh that is three times as fine, extrapolated from 0.15 eV of smearing to none, each with a search for lower electronic and magnetic states at 0.34 Å⁻¹. PBEsol and RPBE take those structures, scaled to their own volumes of the crystal. The smooth cutoff's middle is 450 eV in r²SCAN and 360 eV in the others. Each energy is corrected to zero pressure, by r²SCAN's stress and bulk modulus. The vibrations of form 2, form 3, form 4, form 5, form 6, the saddle of hop 9 and the saddle of hop 10 were run separately, in 76 minutes on an H100, and aren't among its listed runs.", "lab_check": "This method missed its lab check. The main method differed from the measured values of 12 energies of vacancies' formation and migration by 12% on average; 5 elements' activation energies of self-diffusion by 3% on average; 5 elements' diffusion coefficients at high temperatures by a factor of 6.9 on average (all too low); 7 tracers' activation energies in compounds by 27% on average (5 too high); and 4 tracers' diffusion coefficients in compounds by a factor of 110 on average (all too low). Those are in Al, Co, Cu, Mo, MoSi2, Ni2Si, Ni3Al, NiAl, TiAl and W, and we found no firm value for Ru, Rh or Ir. Only the compounds' tracers were outside our limits. Compounds were taken as exactly stoichiometric, though a slight excess of one element can move their energies by more than these misses.", "our_tests": "In r²SCAN, in five or six crystals of high symmetry, cells of over twice the size moved 24 single defects' formation energies by 2% on average (0.13 eV at most), and 10 vacancies' barriers by 2% (0.08 eV). One of those cells' 9 searches for an interstitial missed its lowest form, by 0.2 eV. Denser k-points moved such energies by under 1% on average, and prefactors by up to threefold. A second search, on another potential, repeated 20 of 20 defects' barriers, and VASP's single points differed on 13 by under 1% on average (0.04 eV at most). A search can still miss a lower form or route. ", "about": "As this defect travels it carries 1 Al atom with it and 2 Cu atoms the other way. A migration barrier is the highest saddle of the lowest route found on which the defect advances without end, over the lowest form that has the same atoms, which needn't lie on that route. How much it carries depends on its number too, so the activation energy adds its formation energy, with atoms taken from or given to the bulk. That is an effective energy at 300 °C, with the chemical potentials that the bulk's single defects set at the exact composition. Rates are from classical harmonic transition-state theory, with the forms in equilibrium with each other, and are poor for barriers under about 0.15 eV. All methods use r²SCAN's vibrations of all the free atoms, in which any mode under 1.0 THz counts as that, but for a saddle's unstable one. Diffusion is that of a walk on the listed hops. A hop with no prefactor of its own takes that of r²SCAN's limiting one, and a form with no vibrations of its own takes the entropy of r²SCAN's lowest. The walk's count of parallel paths can be threefold off. The temperatures stand for a working chip, an accelerated test and the hottest step in making its wiring, at zero pressure. The current's force isn't calculated here. Since a and c aren't at right angles, a route along either counts for both, by its component, and some other direction in their plane may have a higher barrier. Lengths are in Å, volumes in Å³, charges in e and moments in μB. Bader charges are rough, and are left out where the program found their basins unstable.", "search": {"about": "The potential tried hops of near atoms of either element into an empty site, and of two in a chain where one alone fell back. The defect had to stay within about 5 Å across, with at most three further misplaced atoms or empty sites. It sought no saddle over 7 eV. r²SCAN screened the likely hops by single points, and refined the lowest routes by climbing-image elastic bands.", "on the potential": {"forms": 437, "elastic bands": 675}, "in r²SCAN": {"single points": 64, "relaxations": 16, "elastic bands": 13}}, "effective formation energy of its lowest form, eV": {"r²SCAN": 0.77, "PBEsol": 0.78, "RPBE": 0.66, "spread": "0.12 eV, or 16% of their mean size"}, "binding energy of form 1 against its parts far apart (Cu vacancy and Al on Cu's site), in eV, positive if bound": {"r²SCAN": 0.11, "PBEsol": 0.11, "RPBE": 0.09}, "supercell": [[2.0673, 10.164, 5.6228], [-2.0673, 10.164, -5.6228], [-11.975, 0.0, -0.0005]], "perfect crystal, in r²SCAN": {"Al": {"mean Bader charge": 1.52, "mean Bader volume": 8.84}, "Cu": {"mean Bader charge": -1.52, "mean Bader volume": 18.56}}, "forms, with energies over each method's lowest": [{"form": 1, "energy, eV": {"r²SCAN": 0.0, "PBEsol": 0.0, "RPBE": 0.0}, "in r²SCAN": {"parts": [{"part": "Cu vacancy", "site's multiplicity and symmetry": "4, m", "neighbours": {"Al": "1 at 2.23, 2 at 2.39, 1 at 2.50, 1 at 2.52, 2 at 2.56", "Cu": "1 at 2.57, 1 at 2.63, 1 at 2.65, 1 at 2.68, 1 at 3.08"}, "neighbours in the perfect cell": {"Al": "1 at 2.49, 2 at 2.53, 2 at 2.55, 1 at 2.61, 1 at 2.66", "Cu": "1 at 2.54, 2 at 2.62, 1 at 2.63, 1 at 3.10"}}, {"part": "Al on Cu's site", "site's multiplicity and symmetry": "2, 2/m", "neighbours": {"Cu": "1 at 2.47, 1 at 2.49, 1 at 2.51, 1 at 2.52", "Al": "1 at 2.60, 2 at 2.63, 1 at 2.70, 2 at 2.74"}}], "the parts' distances from each other, from an antisite's lattice site": [4.8], "structure": {"elements, in order": "Al51Cu48", "positions": [[-4.0395, 8.1305, -2.8222], [-7.9795, 8.1345, -2.879], [-12.0362, 8.1513, -2.5878], [-7.4411, 8.143, 0.0118], [-10.5207, 18.3006, 0.031], [-1.9322, 14.2267, 2.7963], [-6.0053, 14.242, 2.5124], [-9.9033, 14.234, 2.9356], [-7.436, 4.0698, -0.0192], [-10.4461, 14.2342, 0.0833], [-10.0425, 6.0811, -2.7772], [-2.0065, 6.1055, -3.0188], [-6.053, 6.0573, -2.5952], [-1.4432, 6.0936, -0.0454], [-4.439, 16.1672, 0.0151], [-1.9779, 10.1555, 2.8054], [-5.9288, 10.1873, 2.6021], [-9.9787, 10.1443, 3.0303], [-5.4456, 10.2259, 5.6009], [-10.5291, 10.1619, 0.0371], [-7.9771, 12.2417, 2.8162], [0.0613, 12.1881, 2.5934], [-3.9774, 12.2127, 3.0229], [-1.4437, 2.0306, -0.0407], [-4.5474, 12.1972, 0.0096], [-1.9658, 6.0976, 2.8012], [-5.923, 6.0648, 2.6001], [-9.9553, 6.1029, 3.0377], [-7.5811, 16.0448, 0.1401], [-10.5307, 6.0978, 0.0521], [-7.9373, 8.1235, 2.8316], [0.0478, 8.1274, 2.5982], [-4.0117, 8.1311, 2.8895], [-1.4598, 18.2908, -0.0305], [-4.5514, 8.1373, -0.006], [-4.0124, 12.1938, -2.8292], [-8.0005, 12.2057, -3.0267], [-12.0219, 12.1912, -2.5838], [-7.4849, 12.2813, 0.0744], [-10.5238, 2.0293, 0.0336], [-10.0249, 14.2317, -2.7957], [-1.9993, 14.2332, -3.0416], [-6.0303, 14.2237, -2.6148], [-1.4315, 14.23, -0.0341], [-4.5364, 4.0672, -0.0003], [-9.9981, 10.1626, -2.7968], [-2.0073, 10.1595, -3.0267], [-6.0558, 10.1857, -2.5941], [-1.4497, 10.1658, -0.0322], [-6.5608, 10.2221, -5.606], [-6.0127, 18.2346, 0.0012], [-5.9677, 8.1207, -4.2702], [-2.1553, 8.1337, -1.3531], [-9.8014, 8.124, -1.2479], [-10.2104, 8.1124, -4.3237], [-5.9781, 14.221, -0.0292], [-3.8408, 14.1974, 1.3651], [-2.1096, 4.0631, -1.3756], [-9.784, 4.0694, -1.2918], [0.0055, 16.2626, 0.0006], [-9.8438, 16.2899, 1.3778], [-8.1389, 6.0952, -1.3328], [-3.7984, 6.0999, -1.3004], [-2.1864, 16.2619, 1.2943], [-6.0006, 10.1869, 0.0012], [-3.8521, 10.1731, 1.3281], [-0.0931, 10.1538, 4.2737], [-7.7223, 10.1717, 4.3199], [-8.1776, 10.1825, 1.3128], [0.0068, 12.1983, 0.0], [-9.8383, 12.1817, 1.3603], [-6.074, 12.224, 4.252], [-1.7214, 12.2094, 4.3187], [-2.1932, 12.1954, 1.2768], [-5.9913, 6.0988, -0.0023], [-3.8392, 6.0932, 1.3228], [-2.1429, 16.2654, -1.36], [-9.7581, 16.2514, -1.2556], [-8.1796, 6.1035, 1.2947], [-0.0036, 8.1333, 0.0071], [-9.8265, 8.1303, 1.3682], [-6.0251, 8.1032, 4.2892], [-1.781, 8.1218, 4.3336], [-2.1854, 8.1251, 1.2507], [-5.9942, 2.0378, -0.007], [-5.9076, 12.2131, -4.2742], [-2.1379, 12.1913, -1.3544], [-9.7635, 12.211, -1.2535], [-10.2538, 12.212, -4.3239], [0.0022, 4.065, -0.0088], [-9.821, 4.0651, 1.3361], [-8.1107, 14.2039, -1.3936], [-3.7709, 14.2003, -1.3101], [-2.1903, 4.064, 1.2655], [-0.0022, -0.0068, 0.0025], [-11.8878, 10.1621, -4.2638], [-8.1305, 10.1901, -1.313], [-3.8021, 10.1662, -1.2994], [-4.2677, 10.1597, -4.3359]]}}}, {"form": 2, "energy, eV": {"r²SCAN": 0.03, "PBEsol": 0.03, "RPBE": 0.03}, "in r²SCAN": {"parts": [{"part": "Cu vacancy", "site's multiplicity and symmetry": "4, m"}, {"part": "Al on Cu's site", "site's multiplicity and symmetry": "2, 2/m"}], "the parts' distances from each other, from an antisite's lattice site": [4.49], "its vibrations' entropy over form 1's, with thermal expansion, in k": 0.0, "its share of these defects at 300 °C": 0.28}}, {"form": 3, "energy, eV": {"r²SCAN": 0.03, "PBEsol": 0.03, "RPBE": 0.03}, "in r²SCAN": {"parts": [{"part": "Cu vacancy", "site's multiplicity and symmetry": "4, m"}, {"part": "Al on Cu's site", "site's multiplicity and symmetry": "2, 2/m"}], "the parts' distances from each other, from an antisite's lattice site": [4.67], "its vibrations' entropy over form 1's, with thermal expansion, in k": 0.0, "its share of these defects at 300 °C": 0.13}}, {"form": 4, "energy, eV": {"r²SCAN": 0.09, "PBEsol": 0.09, "RPBE": 0.07}, "in r²SCAN": {"parts": [{"part": "Cu vacancy", "site's multiplicity and symmetry": "4, m"}, {"part": "Al on Cu's site", "site's multiplicity and symmetry": "2, 2/m"}], "the parts' distances from each other, from an antisite's lattice site": [2.54], "its vibrations' entropy over form 1's, with thermal expansion, in k": 0.2, "its share of these defects at 300 °C": 0.05}}, {"form": 5, "energy, eV": {"r²SCAN": 0.13, "PBEsol": 0.1, "RPBE": 0.11}, "in r²SCAN": {"parts": [{"part": "Cu vacancy", "site's multiplicity and symmetry": "4, m"}, {"part": "Al on Cu's site", "site's multiplicity and symmetry": "4, m"}], "the parts' distances from each other, from an antisite's lattice site": [4.07], "its vibrations' entropy over form 1's, with thermal expansion, in k": 0.1, "its share of these defects at 300 °C": 0.04}}, {"form": 6, "energy, eV": {"r²SCAN": 0.15, "PBEsol": 0.12, "RPBE": 0.12}, "in r²SCAN": {"parts": [{"part": "Cu vacancy", "site's multiplicity and symmetry": "4, m"}, {"part": "Al on Cu's site", "site's multiplicity and symmetry": "4, m"}], "the parts' distances from each other, from an antisite's lattice site": [3.64], "its vibrations' entropy over form 1's, with thermal expansion, in k": 0.1, "its share of these defects at 300 °C": 0.03}}, {"form": 7, "energy, eV": {"r²SCAN": 0.18, "PBEsol": 0.15, "RPBE": 0.15}, "in r²SCAN": {"parts": [{"part": "Cu vacancy", "site's multiplicity and symmetry": "4, m"}, {"part": "Al on Cu's site", "site's multiplicity and symmetry": "4, m"}], "the parts' distances from each other, from an antisite's lattice site": [5.09]}}, {"form": 8, "energy, eV": {"r²SCAN": 0.24, "PBEsol": 0.2, "RPBE": 0.17}, "in r²SCAN": {"parts": [{"part": "Cu vacancy", "site's multiplicity and symmetry": "4, m"}, {"part": "Al on Cu's site", "site's multiplicity and symmetry": "4, m"}], "the parts' distances from each other, from an antisite's lattice site": [2.63]}}, {"form": 9, "energy, eV": {"r²SCAN": 0.29, "PBEsol": 0.26, "RPBE": 0.23}, "in r²SCAN": {"parts": [{"part": "Cu vacancy", "site's multiplicity and symmetry": "4, m"}, {"part": "Al on Cu's site", "site's multiplicity and symmetry": "4, m"}], "the parts' distances from each other, from an antisite's lattice site": [4.34]}}, {"form": 10, "energy, eV": {"r²SCAN": 0.33, "PBEsol": 0.22, "RPBE": 0.24}, "in r²SCAN": {"parts": [{"part": "Cu vacancy", "site's multiplicity and symmetry": "4, m"}, {"part": "Al on Cu's site", "site's multiplicity and symmetry": "4, m"}], "the parts' distances from each other, from an antisite's lattice site": [4.34]}}, {"form": 11, "energy, eV": {"r²SCAN": 0.33, "PBEsol": 0.27, "RPBE": 0.25}, "in r²SCAN": {"parts": [{"part": "Cu vacancy", "site's multiplicity and symmetry": "4, m"}, {"part": "Al on Cu's site", "site's multiplicity and symmetry": "2, 2/m"}], "the parts' distances from each other, from an antisite's lattice site": [2.54]}}, {"form": 12, "energy, eV": {"r²SCAN": 0.33, "PBEsol": 0.21, "RPBE": 0.22}, "in r²SCAN": {"parts": [{"part": "Cu vacancy", "site's multiplicity and symmetry": "4, m"}, {"part": "Al on Cu's site", "site's multiplicity and symmetry": "4, m"}], "the parts' distances from each other, from an antisite's lattice site": [2.63]}}, {"form": 13, "energy, eV": {"r²SCAN": 0.56, "PBEsol": 0.46, "RPBE": 0.43}, "in r²SCAN": {"parts": [{"part": "Cu vacancy", "site's multiplicity and symmetry": "2, 2/m"}, {"part": "Al on Cu's site", "site's multiplicity and symmetry": "4, m"}], "the parts' distances from each other, from an antisite's lattice site": [2.54]}}, {"form": 14, "energy, eV": {"r²SCAN": 0.71, "PBEsol": 0.61, "RPBE": 0.55}, "in r²SCAN": {"parts": [{"part": "Cu vacancy", "site's multiplicity and symmetry": "2, 2/m"}, {"part": "Al on Cu's site", "site's multiplicity and symmetry": "4, m"}], "the parts' distances from each other, from an antisite's lattice site": [2.54]}}, {"form": 15, "energy, eV": {"r²SCAN": 0.9, "PBEsol": 0.92, "RPBE": 0.78}, "in r²SCAN": {"parts": [{"part": "Al vacancy", "site's multiplicity and symmetry": "4, m"}, {"part": "Al on Cu's site", "site's multiplicity and symmetry": "4, m"}, {"part": "Al on Cu's site", "site's multiplicity and symmetry": "4, m"}], "the parts' distances from each other, from an antisite's lattice site": [2.53, 2.66, 3.64]}}, {"form": 16, "energy, eV": {"r²SCAN": 1.28, "PBEsol": 1.33, "RPBE": 1.08}, "in r²SCAN": {"parts": [{"part": "Al vacancy", "site's multiplicity and symmetry": "4, m"}, {"part": "Al on Cu's site", "site's multiplicity and symmetry": "4, m"}, {"part": "Al on Cu's site", "site's multiplicity and symmetry": "2, 2/m"}], "the parts' distances from each other, from an antisite's lattice site": [2.52, 2.5, 2.54]}}], "hops, with energies likewise": [{"hop": 1, "from form": 8, "to form": 12, "moves": ["Al goes 2.29 Å, from Cu's site to Cu's site"], "saddle, eV": {"r²SCAN": 0.88, "PBEsol": 0.69, "RPBE": 0.68}}, {"hop": 2, "from form": 6, "to form": 15, "moves": ["Al goes 2.05 Å along about ⟨201⟩, from Al's site to Cu's site"], "saddle, eV": {"r²SCAN": 0.94, "PBEsol": 0.91, "RPBE": 0.81}}, {"hop": 3, "from form": 15, "to form": 6, "moves": ["Al goes 2.07 Å, from Cu's site to Al's site"], "saddle, eV": {"r²SCAN": 1.08, "PBEsol": 1.03, "RPBE": 0.9}}, {"hop": 4, "from form": 4, "to form": 13, "moves": ["Al goes 2.37 Å along about ⟨10-2⟩, from Cu's site to Cu's site"], "saddle, eV": {"r²SCAN": 1.09, "PBEsol": 0.9, "RPBE": 0.81}}, {"hop": 5, "from form": 11, "to form": 4, "moves": ["Cu goes 2.68 Å, from Cu's site to Cu's site"], "saddle, eV": {"r²SCAN": 1.15, "PBEsol": 1.01, "RPBE": 0.89}}, {"hop": 6, "from form": 7, "to form": 10, "moves": ["Cu goes 2.69 Å, from Cu's site to Cu's site"], "saddle, eV": {"r²SCAN": 1.26, "PBEsol": 1.09, "RPBE": 0.99}}, {"hop": 7, "from form": 10, "to form": 9, "moves": ["Al goes 2.55 Å along about ⟨101⟩, from Cu's site to Al's site", "Al goes 2.26 Å along about ⟨10-2⟩, from Al's site to Cu's site"], "saddle, eV": {"r²SCAN": 1.36, "PBEsol": 1.28, "RPBE": 1.12}}, {"hop": 8, "from form": 13, "to form": 7, "moves": ["Cu goes 2.57 Å along about ⟨10-2⟩, from Cu's site to Cu's site"], "saddle, eV": {"r²SCAN": 1.4, "PBEsol": 1.25, "RPBE": 1.06}}, {"hop": 9, "from form": 16, "to form": 11, "moves": ["Al goes 2.25 Å, from Cu's site to Al's site"], "saddle, eV": {"r²SCAN": 1.45, "PBEsol": 1.39, "RPBE": 1.2}, "r²SCAN Vineyard prefactor from form 1, THz": 12.0}, {"hop": 10, "from form": 9, "to form": 14, "moves": ["Cu goes 2.53 Å along about ⟨10-2⟩, from Cu's site to Cu's site"], "saddle, eV": {"r²SCAN": 1.5, "PBEsol": 1.35, "RPBE": 1.14}, "r²SCAN Vineyard prefactor from form 1, THz": 17.0}, {"hop": 11, "from form": 14, "to form": 8, "moves": ["Cu goes 2.54 Å along about ⟨10-2⟩, from Cu's site to Cu's site"], "saddle, eV": {"r²SCAN": 1.53, "PBEsol": 1.4, "RPBE": 1.17}, "r²SCAN Vineyard prefactor from form 1, THz": 11.0}, {"hop": 12, "from form": 12, "to form": 6, "moves": ["Cu goes 2.64 Å, from Cu's site to Cu's site"], "saddle, eV": {"r²SCAN": 1.53, "PBEsol": 1.36, "RPBE": 1.19}, "r²SCAN Vineyard prefactor from form 1, THz": 41.0}, {"hop": 13, "from form": 14, "to form": 16, "moves": ["Al goes 2.35 Å, from Al's site to Cu's site"], "saddle, eV": {"r²SCAN": 1.55, "PBEsol": 1.45, "RPBE": 1.23}, "r²SCAN Vineyard prefactor from form 1, THz": 27.0}], "directions": {"along a": {"the hops in one period of r²SCAN's route, each in some orientation and sense": [13, 9, 5, 4, 8, 6, 7, 10, 11, 1, 12, 2, 3, 12, 1, 11], "limiting hop": {"r²SCAN": 13, "PBEsol": 13, "RPBE": 13}, "migration barrier, eV": {"r²SCAN": 1.55, "PBEsol": 1.45, "RPBE": 1.23, "spread": "0.32 eV, or 23% of their mean size"}, "form 1 isn't on this route, whose barrier from its own lowest form is, in eV": {"r²SCAN": 1.47, "PBEsol": 1.36, "RPBE": 1.16}, "activation energy, with its formation, eV": {"r²SCAN": 2.32, "PBEsol": 2.23, "RPBE": 1.89, "spread": "0.43 eV, or 20% of their mean size"}, "r²SCAN migration volume": 2.5, "rates": {"r²SCAN unstable mode, i THz": 3.3, "r²SCAN Vineyard prefactor from form 1, in the fixed cell, THz": 27.0, "prefactor with thermal expansion, as used, THz": 72.0, "log10 of the passages over one such saddle each way, per second, over the number of defects in the lowest form": {"100 °C": {"r²SCAN": -7.1, "PBEsol": -5.7, "RPBE": -2.8, "spread": 4.3}, "300 °C": {"r²SCAN": 0.2, "PBEsol": 1.1, "RPBE": 3.0, "spread": 2.8}, "400 °C": {"r²SCAN": 2.2, "PBEsol": 3.0, "RPBE": 4.6, "spread": 2.4}}}, "log10 of the defect's own diffusion coefficient at 300 °C, in cm²/s": {"r²SCAN": -15.7, "PBEsol": -14.5, "RPBE": -12.7}, "limiting saddle, in r²SCAN": {"moving atoms": [{"element": "Al", "off the straight line": 0.31, "neighbours": {"Cu": "1 at 2.43, 1 at 2.78, 1 at 2.80, 1 at 3.04", "Al": "1 at 2.46, 1 at 2.57, 1 at 2.73, 1 at 3.08, 1 at 3.09"}}], "structure": {"elements, in order": "Al51Cu48", "positions": [[-3.9344, 8.1437, -2.7892], [-8.016, 8.1141, -2.9781], [-12.016, 8.1464, -2.5945], [-7.4187, 8.14, -0.0108], [-10.4643, 18.2712, 0.0222], [-1.9467, 14.2354, 2.7954], [-5.9266, 14.2262, 2.5768], [-9.9784, 14.2106, 3.0672], [-7.4396, 4.06, -0.022], [-10.4968, 14.2289, 0.0238], [-10.0054, 6.097, -2.7988], [-2.004, 6.0927, -2.9795], [-6.0359, 6.0157, -2.554], [-1.4386, 6.0977, 0.015], [-5.6961, 17.2338, -0.2543], [-1.945, 10.1803, 2.7845], [-5.9126, 10.1813, 2.6121], [-9.9549, 10.1536, 3.0341], [-5.3056, 10.111, 5.6035], [-10.5254, 10.1673, 0.0271], [-7.9472, 12.1665, 2.8341], [0.0645, 12.193, 2.5946], [-3.9685, 12.2318, 3.0153], [-1.4495, 2.0289, -0.0097], [-4.5736, 12.2932, 0.0201], [-2.043, 6.1245, 2.9068], [-5.9057, 6.0711, 2.5993], [-9.9958, 6.1055, 3.0055], [-7.8772, 16.125, 0.0], [-10.5221, 6.096, 0.0408], [-7.9144, 8.1508, 2.8094], [0.0523, 8.1212, 2.5822], [-3.9843, 8.1952, 2.909], [-1.3425, 18.2836, -0.0926], [-4.549, 8.1512, -0.0018], [-4.0295, 12.2159, -2.8051], [-8.0006, 12.1891, -3.036], [-12.0298, 12.1852, -2.5985], [-7.4179, 12.2331, -0.0115], [-10.5315, 2.024, 0.0255], [-10.0392, 14.1904, -2.8321], [-2.0255, 14.2578, -3.0031], [-6.0381, 14.2234, -2.5781], [-1.4777, 14.2534, -0.0241], [-4.5408, 4.0653, 0.0164], [-9.9883, 10.1408, -2.8314], [-2.0017, 10.1832, -3.0186], [-6.0561, 10.1769, -2.5974], [-1.4326, 10.1803, -0.032], [-6.6336, 10.211, -5.6942], [-5.8651, 8.0087, -4.4219], [-2.1107, 8.1428, -1.3191], [-9.7823, 8.1278, -1.2479], [-10.1763, 8.1123, -4.3533], [-6.0101, 14.4629, -0.0042], [-3.8367, 14.2961, 1.32], [-2.1523, 4.0672, -1.3246], [-9.7794, 4.0575, -1.2862], [-8.1963, 14.1629, 1.3632], [0.0238, 16.2466, 0.0036], [-9.8755, 16.258, 1.4268], [-8.1343, 6.1007, -1.3197], [-3.781, 6.1098, -1.2713], [-2.146, 16.2883, 1.3239], [-5.9817, 10.214, 0.0033], [-3.8382, 10.2078, 1.317], [-0.0712, 10.1709, 4.2735], [-7.6776, 10.1498, 4.3641], [-8.1731, 10.1647, 1.2827], [0.001, 12.2133, -0.0019], [-9.8301, 12.1839, 1.3595], [-6.0522, 12.1931, 4.2755], [-1.7098, 12.2291, 4.3228], [-2.1939, 12.2119, 1.2747], [-5.985, 6.0972, 0.0112], [-3.8301, 6.1076, 1.3209], [-2.1466, 16.2822, -1.3354], [-9.8634, 16.25, -1.4082], [-8.1763, 6.0984, 1.3094], [0.0113, 8.1359, 0.0092], [-9.82, 8.1375, 1.3604], [-5.9796, 8.0932, 4.2864], [-1.7251, 8.1651, 4.322], [-2.1778, 8.1396, 1.2613], [-5.9893, 2.0183, -0.0022], [-5.9022, 12.1985, -4.2813], [-2.1442, 12.2077, -1.3497], [-9.7839, 12.1761, -1.2832], [-10.2604, 12.1716, -4.3622], [-0.0042, 4.0666, 0.0228], [-9.8472, 4.0527, 1.3435], [-8.1534, 14.1593, -1.3981], [-3.8019, 14.2809, -1.2611], [-2.2002, 4.072, 1.3019], [0.0126, -0.0069, 0.0069], [-11.8915, 10.1487, -4.2666], [-8.1302, 10.1636, -1.3334], [-3.795, 10.1938, -1.2818], [-4.2852, 10.1296, -4.3431]]}}}, "along b": {"the hops in one period of r²SCAN's route, each in some orientation and sense": [12, 2, 3, 12, 12, 2, 3, 12], "limiting hop": {"r²SCAN": 12, "PBEsol": 12, "RPBE": 12}, "migration barrier, eV": {"r²SCAN": 1.53, "PBEsol": 1.36, "RPBE": 1.19, "spread": "0.34 eV, or 25% of their mean size"}, "form 1 isn't on this route, whose barrier from its own lowest form is, in eV": {"r²SCAN": 1.38, "PBEsol": 1.23, "RPBE": 1.07}, "activation energy, with its formation, eV": {"r²SCAN": 2.3, "PBEsol": 2.14, "RPBE": 1.85, "spread": "0.45 eV, or 21% of their mean size"}, "r²SCAN migration volume": 1.8, "rates": {"r²SCAN unstable mode, i THz": 3.3, "r²SCAN Vineyard prefactor from form 1, in the fixed cell, THz": 41.0, "prefactor with thermal expansion, as used, THz": 85.0, "log10 of the passages over one such saddle each way, per second, over the number of defects in the lowest form": {"100 °C": {"r²SCAN": -6.7, "PBEsol": -4.4, "RPBE": -2.1, "spread": 4.6}, "300 °C": {"r²SCAN": 0.5, "PBEsol": 2.0, "RPBE": 3.5, "spread": 3.0}, "400 °C": {"r²SCAN": 2.5, "PBEsol": 3.8, "RPBE": 5.0, "spread": 2.5}}}, "log10 of the defect's own diffusion coefficient at 300 °C, in cm²/s": {"r²SCAN": -15.8, "PBEsol": -14.3, "RPBE": -12.9}, "limiting saddle, in r²SCAN": {"moving atoms": [{"element": "Cu", "off the straight line": 0.31, "neighbours": {"Al": "1 at 2.35, 1 at 2.37, 1 at 2.41, 1 at 2.45, 1 at 2.50", "Cu": "1 at 2.72, 1 at 2.92"}, "Bader charge": -1.84, "Bader volume": 21.8}], "structure": {"elements, in order": "Al51Cu48", "positions": [[-4.0232, 8.1293, -2.8044], [-7.9856, 8.1132, -3.0927], [-12.0342, 8.1582, -2.6148], [-7.2331, 8.1488, 0.1398], [-10.525, 18.2977, 0.0448], [-1.9762, 14.2306, 2.8211], [-5.9374, 14.2156, 2.6105], [-9.9582, 14.2206, 3.0353], [-7.4256, 4.062, -0.032], [-10.5207, 14.2396, 0.0267], [-9.9991, 6.0566, -2.8303], [-2.0095, 6.0899, -3.0085], [-6.054, 6.0947, -2.5906], [-1.4532, 6.0915, -0.0258], [-4.5346, 16.2718, 0.0088], [-1.9304, 10.1626, 2.8025], [-5.9899, 10.1399, 2.5245], [-9.9281, 10.3077, 3.1426], [-5.3497, 10.1533, 5.5686], [-10.831, 10.318, -0.2199], [-7.9419, 12.1746, 2.7921], [0.0476, 12.2199, 2.5937], [-3.9796, 12.1772, 3.0348], [-1.4656, 2.0198, -0.0178], [-4.5305, 12.2075, 0.0282], [-1.9455, 6.1018, 2.8062], [-5.9408, 6.1197, 2.5832], [-9.9441, 5.974, 3.0853], [-7.4408, 16.2568, -0.0439], [-10.6064, 6.0408, 0.2263], [-8.0893, 8.1143, 2.8529], [0.2531, 8.1503, 2.5495], [-3.9697, 8.1414, 3.0228], [-1.4467, 18.3032, -0.0217], [-4.4845, 8.1355, 0.026], [-4.0463, 12.2018, -2.7979], [-7.984, 12.2065, -3.0243], [-12.0046, 12.1832, -2.5707], [-7.4349, 12.1353, 0.0424], [-10.5276, 2.0226, 0.0135], [-9.9756, 14.2144, -2.8232], [-2.0213, 14.2007, -3.0253], [-6.0404, 14.2482, -2.594], [-1.4957, 14.2688, -0.0239], [-4.5299, 4.0522, 0.0318], [-9.9482, 10.1802, -2.8768], [-2.0071, 10.1789, -3.0197], [-6.0627, 10.1489, -2.5815], [-1.5208, 10.1767, -0.0093], [-6.5952, 10.1484, -5.6211], [-9.7036, 8.1147, -1.069], [-5.9827, 18.2873, -0.0381], [-5.8956, 8.1318, -4.287], [-2.135, 8.123, -1.3475], [-10.2452, 8.1181, -4.3569], [-5.9929, 14.2323, 0.0046], [-3.8599, 14.2453, 1.3549], [-2.1486, 4.0589, -1.3515], [-9.7884, 4.0694, -1.2674], [-8.1968, 14.1874, 1.2634], [-0.0001, 16.2693, 0.0407], [-9.8271, 16.2565, 1.367], [-8.1486, 6.1382, -1.3188], [-3.7934, 6.0937, -1.2844], [-2.1978, 16.2755, 1.2957], [-5.9443, 10.1883, -0.0235], [-3.8354, 10.1655, 1.3642], [-0.0703, 10.159, 4.2812], [-7.6859, 10.1614, 4.3605], [-9.2016, 9.2589, 1.0966], [-0.0617, 12.3143, 0.0213], [-9.8327, 12.1046, 1.3238], [-6.0675, 12.1946, 4.2627], [-1.7298, 12.191, 4.3406], [-2.2194, 12.2128, 1.2992], [-5.9696, 6.0742, -0.0027], [-3.8323, 6.0999, 1.3522], [-2.1305, 16.2881, -1.359], [-9.7825, 16.2656, -1.2827], [-8.2033, 6.1088, 1.2788], [0.0344, 8.1217, 0.0058], [-6.0902, 8.1336, 4.2386], [-1.6884, 8.1285, 4.2893], [-2.155, 8.1296, 1.3095], [-5.9823, 2.0219, -0.0045], [-5.9155, 12.1739, -4.2653], [-2.1531, 12.2145, -1.3574], [-9.7386, 12.2201, -1.2776], [-10.2459, 12.1946, -4.3641], [-0.0132, 4.0247, 0.0053], [-9.8189, 4.0353, 1.3771], [-8.116, 14.2182, -1.348], [-3.8019, 14.2418, -1.2857], [-2.2, 4.0622, 1.2852], [0.0, -0.002, 0.0503], [-11.8871, 10.1661, -4.2665], [-8.1534, 10.1052, -1.265], [-3.777, 10.1696, -1.2996], [-4.2661, 10.1609, -4.3198]]}}}, "along c": {"note": "In r²SCAN the lowest routes run no nearer than 55° to this direction, and count by their component. To go straight that way takes a higher hop.", "the hops in one period of r²SCAN's route, each in some orientation and sense": [13, 9, 5, 4, 8, 6, 7, 10, 11, 1, 12, 2, 3, 12, 1, 11], "limiting hop": {"r²SCAN": 13, "PBEsol": 13, "RPBE": 13}, "energies and rates": "the same as along a", "log10 of the defect's own diffusion coefficient at 300 °C, in cm²/s": {"r²SCAN": -16.1, "PBEsol": -15.0, "RPBE": -13.1}}}, "for reference, copper's vacancy, calculated alike": {"migration barrier, eV": {"r²SCAN": 0.81, "PBEsol": 0.82, "RPBE": 0.69}, "activation energy, with its formation, eV": {"r²SCAN": 1.96, "PBEsol": 2.07, "RPBE": 1.68}}, "doubts": ["Some of these results are doubtful; see the notes after them."], "notes_on_the_results": {"doubts": ["The potential's search left paths untried or unsettled that might be lower."]}, "run_times": ["r²SCAN relaxation of the crystal, and its stresses in each functional, in our DFT code (10 atoms): 344 s on 16 vCPUs (AMD EPYC).", "r²SCAN relaxation in our DFT code (100 atoms): 18 s on 16 vCPUs (AMD EPYC).", "r²SCAN single point, with a search for lower electronic states, in our DFT code (100 atoms): 215 s on 16 vCPUs (AMD EPYC).", "PBEsol single point, with a search for lower electronic states, in our DFT code, 29 runs (99 to 100 atoms): 11 to 21 s each on one H200.", "RPBE single point, with a search for lower electronic states, in our DFT code, 29 runs (99 to 100 atoms): 12 to 21 s each on one H200.", "r²SCAN vibrations in our DFT code, 6 runs (99 to 100 atoms): 30 to 635 s each on one H200.", "search for forms and paths on a learned potential (99 atoms): 4,203 s on 16 vCPUs (Intel Xeon).", "r²SCAN single points on proposed structures in our DFT code, 11 runs (99 atoms): 144 to 323 s each on 16 vCPUs (AMD EPYC).", "r²SCAN relaxation in our DFT code, 16 runs (99 atoms): 8 to 13 s each on one H200.", "r²SCAN climbing-image elastic band in our DFT code (99 atoms): 24 s on one H100.", "r²SCAN climbing-image elastic band in our DFT code, 12 runs (99 atoms): 17 to 30 s each on one H200.", "r²SCAN single point, with a search for lower electronic states, in our DFT code, 29 runs (99 atoms): 16 to 27 s each on one H200.", "RPBE single point, with a search for lower electronic states, in our DFT code (99 atoms): 14 s on one H100.", "PBEsol single point, with a search for lower electronic states, in our DFT code (99 atoms): 14 s on one H100."]}